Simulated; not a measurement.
{"material": "P6₃/mmc Nb₄AlC₃(0001) on Fm-3m CaF₂(110)", "family": "metals on semiconductors and insulators", "design": {"substrate": "CaF2", "film": "Nb4AlC3", "fit": 1}, "method": "One abrupt interface between two stoichiometric slabs in vacuum, at 0 K, with the film strained to the substrate. Indices are on the axes of each space group's standard setting. Each crystal was relaxed beforehand in r²SCAN+rVV10 in VASP. The learned potential PET-MAD ranked its faces and endings, and with D3 chose the arrangement, and but for magnetic metals and some other magnets set the film's thinning and inner displacements and each slab's far face, which DFT holds as they are. r²SCAN+rVV10 in our DFT code (PAW, 480 eV, dipole correction) relaxed up to 6 Å on each side of the interface, and the same atoms of each slab alone, for up to three pairs of endings. The values are those of the pair with the highest work of separation less the cost of its two cuts, which is the potential's less what the bare slabs gain in DFT. Band edges are those of the unstrained bulk crystals in HSE06, plus any spin–orbit shift from r²SCAN in VASP, lined up by the atoms' potentials in each slab's middle, and followed to the interface along any field there.", "check_against_measurements": {"summary": "The barriers were compared with published measurements on 249 pairs, whatever face was measured and with a pair's two barriers related by its measured gap, and were 0.45 eV off for electrons and 0.53 for holes (root mean square), with the largest misses on wide gaps. Their differences between two substrates under one metal beat predicting none, though for electrons only narrowly without the gaps of over 5 eV, but those between two metals on one substrate didn't: they were 0.44 eV off against 0.38, though 70% of those measured at 0.2 eV or more had the right sign. The works were compared with those of 62 pairs, mostly from liquid drops on ceramics or glass and then raised by 28% (the median by which the solid metals' calculated surface energies exceed their liquids' measured surface tensions), and were 0.76 J/m² too high on average, most of all on nitrides, SiC and diamond, and their differences were worse than predicting none (1.04 against 0.54 J/m²). The dipole is unchecked. Where two metals' barriers were calculated to differ by 0.65 eV or more, the measured difference was typically a third of that, so a ranking of metals is the calculation's, and may not hold in real contacts. The 25 electron barriers that were calculated at 0.6 eV or less, with 1.5 eV or more for holes, were 0.5 eV too low on average. About a fifth of the library was added after this comparison: most of its magnets, ordered alloys and semimetals, every crystal of over 24 atoms, and those with Pr, Nd or a noble gas. Eleven electron barriers with those metals, seven of them Cr's, were then 0.77 eV off, or 0.43 without Cr on BN, which was 2.2 eV too low. Three more were stopped unfinished.", "properties": {"electron barrier": {"bar": "missed, with an error in a change of substrate of 0.63 eV, against a bar of 0.40 and 1.31 for predicting no change", "least_change_taken_as_resolved": "0.65 eV"}, "hole barrier": {"bar": "missed, with an error in a change of substrate of 0.80 eV, against a bar of 0.40 and 1.71 for predicting no change", "least_change_taken_as_resolved": "0.8 eV"}}, "failed": {"a barrier's change between two metals on one substrate": "an error of 0.44 eV, against a bar of 0.40 and 0.38 for predicting no change", "work of separation": "an error in a change of 1.04 J/m², against a bar of 0.45 and 0.54 for predicting no change"}}, "known_limit": "Against measurements of liquid metals on crystals with a gap, this method's works of separation did worse than predicting no change. They are those of ideal, clean faces, and can be many times the measured ones, above all on diamond, SiC and nitrides. Our DFT code often warns that a k-mesh, which is shifted off Γ, lacks the crystal's symmetry. For 107 bulk crystals with that warning, the HSE06 gaps were within 0.1 eV of VASP's. Its effect on the slabs is untested.", "warnings": ["Nothing tests how far the two crystals would react in time, or whether this interface could be grown. Other faces, endings or oxygen contents can give very different values."], "substrate": {"formula": "CaF2", "space_group": "Fm-3m", "lattice_lengths_A": [5.427, 5.427, 5.427], "face": "(110)", "cells_in_the_ending": 1, "outer_planes_before_relaxing": "CaF₂, CaF₂ at 1.9 Å", "on_the_relaxed_bare_face": "each element's outermost atom lies at a depth of 0.0 Å for F and 0.2 Å for Ca", "hse06_gap_eV": 9.49, "r2scan_rvv10_gap_without_spin_orbit_coupling_eV": 7.94, "spin_orbit_coupling_included": false, "bare_ionisation_energy_eV": 8.78, "bare_electron_affinity_eV": -0.71}, "film": {"formula": "Nb4AlC3", "space_group": "P6_3/mmc", "lattice_lengths_A": [3.135, 3.135, 24.262], "face": "(0001)", "cells_in_the_ending": 1, "outer_planes_before_relaxing": "Nb, C at 1.2 Å, Nb at 2.5 Å", "on_the_relaxed_bare_face": "each element's outermost atom lies at a depth of 0.0 Å for Nb, 1.1 Å for C and 9.9 Å for Al", "note": "The lattice lengths are the unstrained crystal's, and the bare levels the strained film's.", "bare_work_function_eV": 4.59}, "fit": "10 cells of Nb₄AlC₃(0001) on 4 of CaF₂(110), with [1-100] along [001], in 83.3 Å² and 200 atoms; the film is strained by −0.1% and −2.1% in the plane and +1.0% along its normal", "values": {"electron_barrier_eV": 2.79, "hole_barrier_eV": 6.7, "work_of_separation_J_per_m2": 0.7, "shortest_distance_across_A": 2.36, "interface_dipole_eV": 2.51}, "standard_errors": {}, "definitions": {"electron_barrier_eV": "The substrate's conduction edge less the Fermi level.", "hole_barrier_eV": "The Fermi level less the substrate's valence edge.", "work_of_separation_J_per_m2": "The energy to part the interface into two relaxed slabs, with the film still strained.", "shortest_distance_across_A": "The shortest distance between an atom of the substrate and one of the film.", "interface_dipole_eV": "How far joining raises the film's levels against the substrate's, from where a common vacuum level puts them."}, "search": ["the learned potential PET-MAD, with D3's dispersion, relaxed 32 placings of 2 pairs of endings, and has a work of separation of 1.13 J/m² for this one", "CaF₂ ends, before relaxing and in one cell of its face, in CaF₂, CaF₂ at 1.9 Å", "Nb₄AlC₃ ends, before relaxing and in one cell of its face, in Nb, C at 1.2 Å, Nb at 2.5 Å"], "other_endings": ["in the same DFT with Nb₄AlC₃ ending in Al, Nb at 2.3 Å, which ranks 0.04 J/m² behind: electron barrier 2.06 eV, hole barrier 7.43 eV, dipole +3.01 eV and work of separation 0.71 J/m², with a bare work function of 4.36 eV for Nb₄AlC₃ and Al–F nearest across (its joined cell's furthest atom, of F, moved 1.12 Å)"], "bonding": "shortest distance across 2.36 Å (Nb–F, the film's atom first); contacts within 1.17 times their covalent radii and 0.7 Å of both atoms' shortest: Nb–F 4.8 per nm² at 2.36–2.52 Å, Nb–Ca 7.2 per nm² at 3.21–3.33 Å", "structure": {"cell_A": [[0.0, 5.427, 0.0], [-15.349, 0.0, 0.0], [0.0, 0.0, 43.2]], "symbols": "Ca F F Ca F F Ca F F Ca F F Ca F F Ca F F Ca F F Ca F F Ca F F Ca F F Ca F F Ca F F Ca F F Ca F F Ca F F Ca F F Ca F F Ca F F Ca F F Ca F F Ca F F Ca F F Ca F F Ca F F Ca F F Ca F F Ca F F Ca F F Ca F F Ca F F Ca F F Ca F F Ca F F Ca F F Ca F F Ca F F Ca F F Ca F F Ca F F Ca F F Al Nb C Nb C Nb C Nb Al Nb C Nb C Nb C Nb Al Nb C Nb C Nb C Nb Al Nb C Nb C Nb C Nb Al Nb C Nb C Nb C Nb Al Nb C Nb C Nb C Nb Al Nb C Nb C Nb C Nb Al Nb C Nb C Nb C Nb Al Nb C Nb C Nb C Nb Al Nb C Nb C Nb C Nb", "substrate_atoms": 120, "positions_from_the_learned_potential_A": [[-9.59, 2.71, 6.83], [-11.51, 4.0, 6.66], [-11.51, 1.43, 6.65], [-11.51, 5.43, 8.51], [-9.59, 1.35, 8.61], [-9.59, 4.08, 8.61], [-9.59, 2.71, 10.53], [-11.51, 4.07, 10.49], [-11.51, 1.35, 10.49], [-11.51, 0.0, 12.42], [-9.59, 1.36, 12.42], [-9.59, 4.07, 12.42], [-9.59, 2.71, 14.34], [-11.51, 4.07, 14.34], [-11.51, 1.36, 14.34], [-11.51, 0.0, 16.26], [-9.59, 1.36, 16.26], [-9.59, 4.07, 16.26], [-9.59, 2.71, 18.18], [-11.51, 4.07, 18.18], [-11.51, 1.36, 18.18], [-11.52, 0.0, 20.03], [-9.59, 1.35, 20.13], [-9.59, 4.08, 20.18], [-9.6, 2.71, 22.0], [-11.62, 4.04, 22.05], [-11.49, 1.35, 22.07], [-11.46, 5.37, 23.84], [-9.61, 1.33, 24.28], [-9.61, 4.1, 23.77], [-5.75, 2.71, 6.83], [-7.67, 4.0, 6.66], [-7.67, 1.43, 6.65], [-7.67, 5.43, 8.51], [-5.75, 1.35, 8.61], [-5.75, 4.08, 8.61], [-5.76, 2.71, 10.53], [-7.67, 4.07, 10.49], [-7.67, 1.35, 10.49], [-7.67, 0.0, 12.42], [-5.76, 1.36, 12.42], [-5.76, 4.07, 12.42], [-5.76, 2.71, 14.34], [-7.67, 4.07, 14.34], [-7.67, 1.36, 14.34], [-7.67, 0.0, 16.26], [-5.76, 1.36, 16.26], [-5.76, 4.07, 16.26], [-5.76, 2.71, 18.18], [-7.67, 4.07, 18.18], [-7.67, 1.36, 18.18], [-7.67, 0.0, 20.03], [-5.78, 1.37, 20.15], [-5.74, 4.07, 20.15], [-5.75, 2.72, 22.04], [-7.57, 4.05, 22.07], [-7.71, 1.36, 22.07], [-7.77, 5.39, 23.84], [-6.03, 1.31, 24.29], [-5.35, 3.99, 24.34], [-1.92, 2.71, 6.83], [-3.83, 4.0, 6.66], [-3.83, 1.43, 6.65], [-3.84, 5.43, 8.51], [-1.92, 1.35, 8.61], [-1.92, 4.08, 8.61], [-1.92, 2.71, 10.53], [-3.84, 4.07, 10.49], [-3.84, 1.35, 10.49], [-3.84, 0.0, 12.42], [-1.92, 1.36, 12.42], [-1.92, 4.07, 12.42], [-1.92, 2.71, 14.34], [-3.84, 4.07, 14.34], [-3.84, 1.36, 14.34], [-3.84, 0.0, 16.26], [-1.92, 1.36, 16.26], [-1.92, 4.07, 16.26], [-1.92, 2.71, 18.18], [-3.84, 4.07, 18.18], [-3.84, 1.36, 18.18], [-3.84, 0.0, 20.02], [-1.92, 1.35, 20.18], [-1.92, 4.08, 20.13], [-1.92, 2.72, 22.0], [-3.81, 4.09, 22.06], [-3.93, 1.4, 22.04], [-3.78, 0.07, 23.83], [-1.93, 1.34, 23.78], [-1.92, 4.1, 24.29], [-13.43, 2.71, 6.83], [-15.35, 4.0, 6.66], [-15.35, 1.43, 6.65], [-15.35, 5.43, 8.51], [-13.43, 1.35, 8.61], [-13.43, 4.08, 8.61], [-13.43, 2.71, 10.53], [-15.35, 4.07, 10.49], [-15.35, 1.35, 10.49], [0.0, 0.0, 12.42], [-13.43, 1.36, 12.42], [-13.43, 4.07, 12.42], [-13.43, 2.71, 14.34], [0.0, 4.07, 14.34], [-15.35, 1.36, 14.34], [-15.35, 0.0, 16.26], [-13.43, 1.36, 16.26], [-13.43, 4.07, 16.26], [-13.43, 2.71, 18.18], [-15.35, 4.07, 18.18], [0.0, 1.36, 18.18], [-15.34, 5.43, 20.03], [-13.41, 1.36, 20.15], [-13.45, 4.06, 20.15], [-13.43, 2.71, 22.04], [-0.03, 4.07, 22.07], [-15.25, 1.39, 22.05], [-0.08, 0.05, 23.83], [-13.1, 1.37, 24.32], [-13.76, 4.06, 24.31], [-0.36, 5.01, 36.55], [-14.18, 4.1, 34.33], [-14.18, 0.47, 33.14], [-0.36, 4.99, 31.83], [-14.17, 4.08, 30.48], [-14.17, 0.44, 29.15], [-0.35, 4.95, 27.8], [-14.14, 4.07, 26.53], [-3.43, 5.01, 36.55], [-1.9, 4.1, 34.33], [-1.9, 0.47, 33.14], [-3.43, 4.99, 31.83], [-1.9, 4.07, 30.48], [-1.9, 0.43, 29.16], [-3.44, 4.94, 27.8], [-1.9, 4.09, 26.52], [-1.89, 2.29, 36.55], [-0.36, 1.38, 34.33], [-0.36, 3.19, 33.14], [-1.9, 2.28, 31.83], [-0.36, 1.36, 30.48], [-0.35, 3.19, 29.14], [-1.9, 2.31, 27.83], [-0.38, 1.35, 26.75], [-6.5, 5.01, 36.55], [-4.97, 4.1, 34.33], [-4.97, 0.47, 33.14], [-6.5, 4.99, 31.83], [-4.98, 4.08, 30.48], [-4.97, 0.44, 29.15], [-6.49, 4.98, 27.79], [-5.01, 4.05, 26.53], [-4.96, 2.29, 36.55], [-3.43, 1.38, 34.33], [-3.43, 3.19, 33.14], [-4.97, 2.28, 31.83], [-3.43, 1.36, 30.48], [-3.44, 3.18, 29.14], [-4.99, 2.26, 27.8], [-3.42, 1.35, 26.75], [-9.57, 5.01, 36.55], [-8.04, 4.1, 34.33], [-8.04, 0.47, 33.14], [-9.57, 4.99, 31.83], [-8.04, 4.07, 30.48], [-8.02, 0.46, 29.14], [-9.57, 5.0, 27.85], [-8.06, 4.05, 26.74], [-8.03, 2.29, 36.55], [-6.5, 1.38, 34.33], [-6.5, 3.19, 33.14], [-8.04, 2.28, 31.83], [-6.5, 1.36, 30.48], [-6.51, 3.15, 29.14], [-8.03, 2.2, 27.78], [-6.46, 1.35, 26.53], [-12.64, 5.01, 36.55], [-11.11, 4.1, 34.33], [-11.11, 0.47, 33.14], [-12.64, 4.99, 31.83], [-11.1, 4.07, 30.48], [-11.12, 0.46, 29.14], [-12.66, 4.99, 27.79], [-11.09, 4.06, 26.75], [-11.1, 2.29, 36.55], [-9.57, 1.38, 34.33], [-9.57, 3.19, 33.14], [-11.11, 2.28, 31.83], [-9.57, 1.35, 30.48], [-9.57, 3.13, 29.15], [-11.12, 2.21, 27.79], [-9.58, 1.33, 26.52], [-14.17, 2.29, 36.55], [-12.64, 1.38, 34.33], [-12.64, 3.19, 33.14], [-14.18, 2.28, 31.83], [-12.65, 1.36, 30.48], [-12.64, 3.16, 29.14], [-14.16, 2.27, 27.8], [-12.68, 1.36, 26.53]], "relaxed_positions_A": [[-9.59, 2.71, 6.83], [-11.51, 4.0, 6.66], [-11.51, 1.43, 6.65], [-11.51, 5.43, 8.51], [-9.59, 1.35, 8.61], [-9.59, 4.08, 8.61], [-9.59, 2.71, 10.53], [-11.51, 4.07, 10.49], [-11.51, 1.35, 10.49], [-11.51, 0.0, 12.42], [-9.59, 1.36, 12.42], [-9.59, 4.07, 12.42], [-9.59, 2.71, 14.34], [-11.51, 4.07, 14.34], [-11.51, 1.36, 14.34], [-11.51, 0.0, 16.26], [-9.59, 1.36, 16.26], [-9.59, 4.07, 16.26], [-9.59, 2.71, 18.18], [-11.51, 4.07, 18.18], [-11.51, 1.36, 18.18], [-11.53, 0.0, 20.07], [-9.59, 1.35, 20.07], [-9.59, 4.08, 20.14], [-9.6, 2.73, 22.04], [-11.63, 4.08, 22.01], [-11.48, 1.4, 21.95], [-11.47, 5.48, 23.77], [-9.61, 1.39, 24.03], [-9.61, 4.17, 23.75], [-5.75, 2.71, 6.83], [-7.67, 4.0, 6.66], [-7.67, 1.43, 6.65], [-7.67, 5.43, 8.51], [-5.75, 1.35, 8.61], [-5.75, 4.08, 8.61], [-5.76, 2.71, 10.53], [-7.67, 4.07, 10.49], [-7.67, 1.35, 10.49], [-7.67, 0.0, 12.42], [-5.76, 1.36, 12.42], [-5.76, 4.07, 12.42], [-5.76, 2.71, 14.34], [-7.67, 4.07, 14.34], [-7.67, 1.36, 14.34], [-7.67, 0.0, 16.26], [-5.76, 1.36, 16.26], [-5.76, 4.07, 16.26], [-5.76, 2.71, 18.18], [-7.67, 4.07, 18.18], [-7.67, 1.36, 18.18], [-7.66, 0.0, 20.08], [-5.76, 1.36, 20.11], [-5.74, 4.06, 20.1], [-5.73, 2.7, 22.11], [-7.55, 4.08, 22.03], [-7.72, 1.41, 21.95], [-7.77, 5.5, 23.77], [-5.84, 1.2, 23.89], [-5.35, 3.91, 24.22], [-1.92, 2.71, 6.83], [-3.83, 4.0, 6.66], [-3.83, 1.43, 6.65], [-3.84, 5.43, 8.51], [-1.92, 1.35, 8.61], [-1.92, 4.08, 8.61], [-1.92, 2.71, 10.53], [-3.84, 4.07, 10.49], [-3.84, 1.35, 10.49], [-3.84, 0.0, 12.42], [-1.92, 1.36, 12.42], [-1.92, 4.07, 12.42], [-1.92, 2.71, 14.34], [-3.84, 4.07, 14.34], [-3.84, 1.36, 14.34], [-3.84, 0.0, 16.26], [-1.92, 1.36, 16.26], [-1.92, 4.07, 16.26], [-1.92, 2.71, 18.18], [-3.84, 4.07, 18.18], [-3.84, 1.36, 18.18], [-3.84, 0.0, 20.06], [-1.92, 1.36, 20.1], [-1.92, 4.07, 20.09], [-1.92, 2.71, 22.05], [-3.81, 4.06, 21.97], [-3.84, 1.38, 21.96], [-3.8, -0.0, 23.77], [-1.92, 1.31, 23.84], [-1.91, 4.06, 24.12], [-13.43, 2.71, 6.83], [-15.35, 4.0, 6.66], [-15.35, 1.43, 6.65], [-15.35, 5.43, 8.51], [-13.43, 1.35, 8.61], [-13.43, 4.08, 8.61], [-13.43, 2.71, 10.53], [-15.35, 4.07, 10.49], [-15.35, 1.35, 10.49], [0.0, 0.0, 12.42], [-13.43, 1.36, 12.42], [-13.43, 4.07, 12.42], [-13.43, 2.71, 14.34], [0.0, 4.07, 14.34], [-15.35, 1.36, 14.34], [-15.35, 0.0, 16.26], [-13.43, 1.36, 16.26], [-13.43, 4.07, 16.26], [-13.43, 2.71, 18.18], [-15.35, 4.07, 18.18], [0.0, 1.36, 18.18], [-15.35, 5.43, 20.06], [-13.43, 1.36, 20.1], [-13.45, 4.06, 20.09], [-13.46, 2.7, 22.1], [-0.02, 4.06, 21.98], [-15.34, 1.38, 21.96], [-0.03, -0.0, 23.77], [-13.35, 1.25, 23.9], [-13.73, 3.97, 24.18], [-0.34, 5.0, 36.48], [-14.16, 4.09, 34.26], [-14.16, 0.46, 33.07], [-0.35, 4.98, 31.76], [-14.16, 4.07, 30.42], [-14.16, 0.45, 29.07], [-0.34, 4.95, 27.75], [-14.13, 4.05, 26.55], [-3.41, 5.0, 36.48], [-1.89, 4.09, 34.26], [-1.88, 0.46, 33.07], [-3.42, 4.98, 31.76], [-1.89, 4.07, 30.42], [-1.89, 0.46, 29.07], [-3.43, 4.95, 27.75], [-1.88, 4.08, 26.55], [-1.88, 2.29, 36.48], [-0.35, 1.38, 34.26], [-0.35, 3.18, 33.07], [-1.89, 2.27, 31.76], [-0.35, 1.36, 30.43], [-0.35, 3.16, 29.08], [-1.88, 2.29, 27.75], [-0.36, 1.35, 26.66], [-6.48, 5.0, 36.48], [-4.96, 4.09, 34.26], [-4.95, 0.46, 33.07], [-6.49, 4.98, 31.76], [-4.96, 4.07, 30.42], [-4.96, 0.45, 29.06], [-6.49, 4.96, 27.75], [-4.99, 4.04, 26.55], [-4.95, 2.29, 36.48], [-3.42, 1.38, 34.26], [-3.42, 3.18, 33.07], [-4.96, 2.27, 31.76], [-3.42, 1.36, 30.43], [-3.42, 3.16, 29.07], [-4.95, 2.26, 27.73], [-3.4, 1.35, 26.66], [-9.55, 5.0, 36.48], [-8.02, 4.09, 34.26], [-8.02, 0.46, 33.07], [-9.56, 4.98, 31.76], [-8.03, 4.06, 30.43], [-8.03, 0.44, 29.07], [-9.56, 4.97, 27.76], [-8.05, 4.03, 26.66], [-8.02, 2.29, 36.48], [-6.49, 1.38, 34.26], [-6.49, 3.18, 33.07], [-8.02, 2.27, 31.76], [-6.49, 1.35, 30.42], [-6.48, 3.15, 29.07], [-8.02, 2.21, 27.75], [-6.48, 1.32, 26.58], [-12.62, 5.0, 36.48], [-11.09, 4.09, 34.26], [-11.09, 0.46, 33.07], [-12.63, 4.98, 31.76], [-11.09, 4.06, 30.43], [-11.09, 0.44, 29.07], [-12.63, 4.96, 27.75], [-11.07, 4.04, 26.66], [-11.09, 2.29, 36.48], [-9.56, 1.38, 34.26], [-9.56, 3.18, 33.07], [-11.09, 2.27, 31.76], [-9.56, 1.35, 30.43], [-9.56, 3.14, 29.09], [-11.1, 2.22, 27.75], [-9.56, 1.34, 26.55], [-14.16, 2.29, 36.48], [-12.63, 1.38, 34.26], [-12.63, 3.18, 33.07], [-14.16, 2.27, 31.76], [-12.63, 1.36, 30.43], [-12.64, 3.15, 29.07], [-14.17, 2.27, 27.74], [-12.64, 1.33, 26.59]], "largest_force_eV_per_A": 0.071}, "run_times": ["structure search with the learned potential PET-MAD and D3 (200 atoms): 476 s on 16 vCPUs (AMD EPYC).", "r²SCAN+rVV10 potentials and edges of a bulk crystal in our DFT code (3 atoms): 9 s on 16 vCPUs (Intel Xeon).", "HSE06 band edges of a bulk crystal in our DFT code (3 atoms): 5 s on 16 vCPUs (Intel Xeon).", "r²SCAN+rVV10 relaxation of a slab in our DFT code, 2 runs (200 atoms): 3,514 to 4,182 s each on 16 vCPUs (AMD EPYC, Intel Xeon).", "r²SCAN+rVV10 relaxation of a slab in our DFT code, 4 runs (80 to 200 atoms): 82 to 1,488 s each on 16 vCPUs (AMD EPYC, Intel Xeon).", "r²SCAN+rVV10 single point of a slab in our DFT code, 5 runs (80 to 200 atoms): 32 to 369 s each on 16 vCPUs (AMD EPYC, Intel Xeon)."]}